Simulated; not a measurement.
{"material": "C2/m CuAl(10-1) on P-3m1 AgBiS₂(10-10)", "family": "metals on semiconductors and insulators", "design": {"substrate": "AgBiS2", "film": "CuAl", "fit": 1}, "method": "Our DFT code. r²SCAN+rVV10 with PAW at 480 eV and a dipole correction, on two stoichiometric slabs that meet at one interface, in vacuum. A metal's slab is about 12 Å thick, and another's about 18 to 22 Å, or less in the densest crystals. The learned potential PET-MAD, with D3, thins the strained film, relaxes each slab's far face, and searches the placings of a few stored endings. It moves a magnetic metal, and some other magnets, only as a whole, and those thin as a usual metal does. For up to three pairs of endings, DFT then relaxes up to 6 Å on each side of the interface, with the rest of the film rigid, and the same atoms of each slab alone. The values are those of the pair with the highest work of separation less the cost of its two cuts, which is the potential's less what the bare slabs gain in DFT. Band edges are the unstrained bulk crystals' in HSE06, plus spin–orbit shifts from r²SCAN in VASP where an element is as heavy as Cu (in a magnet, only with Se, Br, Te or I). They are lined up by the atoms' potentials in each slab's middle, and followed to the interface along any field there. Where a metal's carriers enter r²SCAN's own bands, they are read just behind the relaxed atoms. The crystals were relaxed once beforehand in VASP's r²SCAN+rVV10, and PET-MAD ranked their faces.", "check_against_measurements": {"summary": "The barriers were compared with published measurements on 249 pairs, whatever face was measured and with a pair's two barriers related by its measured gap, and were 0.45 eV off for electrons and 0.53 for holes (root mean square), with the largest misses on wide gaps. Their differences between two substrates under one metal beat predicting none, though for electrons only narrowly without the gaps of over 5 eV, but those between two metals on one substrate didn't: they were 0.44 eV off against 0.38, though 70% of those measured at 0.2 eV or more had the right sign. The works were compared with those of 62 pairs, mostly from liquid drops on ceramics or glass and then raised by 28% (the median by which the solid metals' calculated surface energies exceed their liquids' measured surface tensions), and were 0.76 J/m² too high on average, most of all on nitrides, SiC and diamond, and their differences were worse than predicting none (1.04 against 0.54 J/m²). The dipole is unchecked. Where two metals' barriers were calculated to differ by 0.65 eV or more, the measured difference was typically a third of that, so a ranking of metals is the calculation's, and may not hold in real contacts. The 25 electron barriers that were calculated at 0.6 eV or less, with 1.5 eV or more for holes, were 0.5 eV too low on average. About a fifth of the library was added after this comparison: most of its magnets, ordered alloys and semimetals, every crystal of over 24 atoms, and those with Pr, Nd or a noble gas. Eleven electron barriers with those metals, seven of them Cr's, were then 0.77 eV off, or 0.43 without Cr on BN, which was 2.2 eV too low. Three more were stopped unfinished.", "properties": {"electron barrier": {"bar": "missed, with an error in a change of substrate of 0.63 eV, against a bar of 0.40 and 1.31 for predicting no change", "least_change_taken_as_resolved": "0.65 eV"}, "hole barrier": {"bar": "missed, with an error in a change of substrate of 0.80 eV, against a bar of 0.40 and 1.71 for predicting no change", "least_change_taken_as_resolved": "0.8 eV"}}, "failed": {"a barrier's change between two metals on one substrate": "an error of 0.44 eV, against a bar of 0.40 and 0.38 for predicting no change", "work of separation": "an error in a change of 1.04 J/m², against a bar of 0.45 and 0.54 for predicting no change"}}, "known_limit": "Against measurements of liquid metals on crystals with a gap, this method's works of separation did worse than predicting no change. They are those of ideal, clean faces, and can be many times the measured ones, above all on diamond, SiC and nitrides.", "no_result": "The band edges of bulk AgBiS₂ couldn't be calculated, so no DFT was run on the interface. The electrons did not reach self-consistency.", "run_times": ["r²SCAN+rVV10 potentials and edges of a bulk crystal in our DFT code (12 atoms): 5 s on 16 vCPUs (AMD EPYC).", "HSE06 band edges of a bulk crystal in our DFT code (12 atoms): 21 s on 16 vCPUs (Intel Xeon).", "a step, with no result: 388 s on 16 vCPUs (AMD EPYC).", "structure search with the learned potential PET-MAD and D3 (164 atoms): 822 s on 16 vCPUs (AMD EPYC)."]}